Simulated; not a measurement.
{"material": "P-3m1 Ta₂C(01-11) on Pnma NaMgF₃(001)", "family": "metals on semiconductors and insulators", "design": {"substrate": "NaMgF3", "film": "Ta2C", "fit": 1}, "method": "One abrupt interface between two stoichiometric slabs in vacuum, at 0 K, with the film strained to the substrate. Indices are on the axes of each space group's standard setting. Each crystal was relaxed beforehand in r²SCAN+rVV10 in VASP. The learned potential PET-MAD ranked its faces and endings, and with D3 chose the arrangement, and but for magnetic metals and some other magnets set the film's thinning and inner displacements and each slab's far face, which DFT holds as they are. r²SCAN+rVV10 in our DFT code (PAW, 480 eV, dipole correction) relaxed up to 6 Å on each side of the interface, and the same atoms of each slab alone, for up to three pairs of endings. The values are those of the pair with the highest work of separation less the cost of its two cuts, which is the potential's less what the bare slabs gain in DFT. Band edges are those of the unstrained bulk crystals in HSE06, plus any spin–orbit shift from r²SCAN in VASP, lined up by the atoms' potentials in each slab's middle, and followed to the interface along any field there.", "check_against_measurements": {"summary": "The barriers were compared with published measurements on 249 pairs, whatever face was measured and with a pair's two barriers related by its measured gap, and were 0.45 eV off for electrons and 0.53 for holes (root mean square), with the largest misses on wide gaps. Their differences between two substrates under one metal beat predicting none, though for electrons only narrowly without the gaps of over 5 eV, but those between two metals on one substrate didn't: they were 0.44 eV off against 0.38, though 70% of those measured at 0.2 eV or more had the right sign. The works were compared with those of 62 pairs, mostly from liquid drops on ceramics or glass and then raised by 28% (the median by which the solid metals' calculated surface energies exceed their liquids' measured surface tensions), and were 0.76 J/m² too high on average, most of all on nitrides, SiC and diamond, and their differences were worse than predicting none (1.04 against 0.54 J/m²). The dipole is unchecked. Where two metals' barriers were calculated to differ by 0.65 eV or more, the measured difference was typically a third of that, so a ranking of metals is the calculation's, and may not hold in real contacts. The 25 electron barriers that were calculated at 0.6 eV or less, with 1.5 eV or more for holes, were 0.5 eV too low on average. About a fifth of the library was added after this comparison: most of its magnets, ordered alloys and semimetals, every crystal of over 24 atoms, and those with Pr, Nd or a noble gas. Eleven electron barriers with those metals, seven of them Cr's, were then 0.77 eV off, or 0.43 without Cr on BN, which was 2.2 eV too low. Three more were stopped unfinished.", "properties": {"electron barrier": {"bar": "missed, with an error in a change of substrate of 0.63 eV, against a bar of 0.40 and 1.31 for predicting no change", "least_change_taken_as_resolved": "0.65 eV"}, "hole barrier": {"bar": "missed, with an error in a change of substrate of 0.80 eV, against a bar of 0.40 and 1.71 for predicting no change", "least_change_taken_as_resolved": "0.8 eV"}}, "failed": {"a barrier's change between two metals on one substrate": "an error of 0.44 eV, against a bar of 0.40 and 0.38 for predicting no change", "work of separation": "an error in a change of 1.04 J/m², against a bar of 0.45 and 0.54 for predicting no change"}}, "known_limit": "Against measurements of liquid metals on crystals with a gap, this method's works of separation did worse than predicting no change. They are those of ideal, clean faces, and can be many times the measured ones, above all on diamond, SiC and nitrides.", "warnings": ["Nothing tests how far the two crystals would react in time, or whether this interface could be grown. Other faces, endings or oxygen contents can give very different values."], "substrate": {"formula": "NaMgF3", "space_group": "Pnma", "lattice_lengths_A": [5.442, 7.553, 5.269], "face": "(001)", "cells_in_the_ending": 1, "outer_planes_before_relaxing": "F₂, F at 0.5 Å, Na₂Mg₂ at 1.0 Å, F at 1.6 Å", "on_the_relaxed_bare_face": "each element's outermost atom lies at a depth of 0.0 Å for F, 0.5 Å for Na and 0.9 Å for Mg", "hse06_gap_eV": 9.61, "r2scan_rvv10_gap_without_spin_orbit_coupling_eV": 8.16, "spin_orbit_coupling_included": false, "bare_ionisation_energy_eV": 10.26, "bare_electron_affinity_eV": 0.65}, "film": {"formula": "Ta2C", "space_group": "P-3m1", "lattice_lengths_A": [3.103, 3.103, 4.935], "face": "(01-11)", "cells_in_the_ending": 1, "outer_planes_before_relaxing": "TaC, Ta at 0.4 Å, TaC at 2.5 Å, Ta at 2.7 Å", "on_the_relaxed_bare_face": "each element's outermost atom lies at a depth of 0.0 Å for C and 0.0 Å for Ta", "note": "The lattice lengths are the unstrained crystal's, and the bare levels the strained film's.", "bare_work_function_eV": 4.51}, "fit": "5 cells of Ta₂C(01-11) on 2 of NaMgF₃(001), with [5-4-13] along [110], in 82.2 Å² and 215 atoms; the film is strained by −2.6% and −3.1% in the plane and +2.3% along its normal", "values": {"electron_barrier_eV": 2.87, "hole_barrier_eV": 6.74, "work_of_separation_J_per_m2": 0.98, "shortest_distance_across_A": 2.1, "interface_dipole_eV": 0.99}, "standard_errors": {}, "definitions": {"electron_barrier_eV": "The substrate's conduction edge less the Fermi level.", "hole_barrier_eV": "The Fermi level less the substrate's valence edge.", "work_of_separation_J_per_m2": "The energy to part the interface into two relaxed slabs, with the film still strained.", "shortest_distance_across_A": "The shortest distance between an atom of the substrate and one of the film.", "interface_dipole_eV": "How far joining raises the film's levels against the substrate's, from where a common vacuum level puts them."}, "search": ["the learned potential PET-MAD, with D3's dispersion, relaxed 32 placings, and has a work of separation of 1.38 J/m² for this one", "NaMgF₃ ends, before relaxing and in one cell of its face, in F₂, F at 0.5 Å, Na₂Mg₂ at 1.0 Å, F at 1.6 Å", "Ta₂C ends, before relaxing and in one cell of its face, in TaC, Ta at 0.4 Å, TaC at 2.5 Å, Ta at 2.7 Å"], "other_endings": [], "bonding": "shortest distance across 2.10 Å (Ta–F, the film's atom first); contacts within 1.17 times their covalent radii and 0.7 Å of both atoms' shortest: Ta–F 4.9 per nm² at 2.10–2.18 Å, Ta–Na 2.4 per nm² at 3.34–3.46 Å", "structure": {"cell_A": [[5.442, 7.553, 0.0], [-5.442, 7.553, 0.0], [0.0, 0.0, 43.2]], "symbols": "F F F Na Mg Mg Na F F F F F F Na Mg Mg Na F F F F F F Na Mg Mg Na F F F F F F Na Mg Mg Na F F F F F F Na Mg Mg Na F F F F F F Na Mg Mg Na F F F F F F Na Mg Mg Na F F F F F F Na Mg Mg Na F F F F F F Na Mg Mg Na F F F F F F Na Mg Mg Na F F F F F F Na Mg Mg Na F F F F F F Na Mg Mg Na F F F F F F Na Mg Mg Na F F F F F F Na Mg Mg Na F F F Ta C Ta Ta C Ta Ta C Ta Ta C Ta Ta C Ta Ta C Ta Ta C Ta Ta C Ta Ta C Ta Ta C Ta Ta C Ta Ta C Ta Ta C Ta Ta C Ta Ta C Ta Ta C Ta Ta C Ta Ta C Ta Ta C Ta Ta C Ta Ta C Ta Ta C Ta Ta C Ta Ta C Ta Ta C Ta", "substrate_atoms": 140, "positions_from_the_learned_potential_A": [[1.72, 3.71, 6.78], [-3.72, 7.63, 6.78], [-0.27, 5.67, 7.11], [-2.67, 9.44, 7.55], [-5.35, 7.49, 7.73], [0.09, 3.84, 7.73], [2.76, 5.67, 7.28], [-0.3, 9.44, 7.7], [-1.64, 11.6, 8.69], [3.81, 7.28, 8.69], [0.99, 4.09, 9.4], [0.99, 7.24, 9.4], [-2.94, 9.44, 9.81], [-0.32, 13.22, 10.32], [-2.74, 7.56, 10.32], [2.7, 3.78, 10.32], [0.24, 1.89, 10.4], [2.88, 5.67, 10.81], [-1.13, 10.95, 11.4], [-1.12, 7.93, 11.4], [1.62, 3.4, 11.94], [-3.82, 7.93, 11.94], [0.17, 5.66, 12.48], [-2.43, 9.44, 12.92], [0.0, 0.0, 12.99], [0.0, 3.78, 12.99], [2.43, 5.66, 13.07], [-0.17, 9.44, 13.5], [-1.62, 11.71, 14.04], [3.82, 7.17, 14.04], [1.1, 4.16, 14.58], [1.1, 7.17, 14.58], [-2.89, 9.44, 15.12], [-0.3, 13.22, 15.55], [-2.72, 7.55, 15.63], [2.72, 3.78, 15.63], [0.3, 1.89, 15.7], [2.89, 5.66, 16.14], [-1.1, 10.95, 16.67], [-1.1, 7.93, 16.67], [1.62, 3.4, 17.21], [-3.82, 7.93, 17.21], [0.17, 5.66, 17.75], [-2.43, 9.44, 18.19], [0.0, 0.0, 18.26], [0.0, 3.78, 18.26], [2.43, 5.66, 18.33], [-0.17, 9.44, 18.77], [-1.62, 11.68, 19.34], [3.84, 7.15, 19.35], [1.08, 4.12, 19.91], [1.11, 7.17, 19.87], [-2.91, 9.44, 20.53], [-0.27, 13.21, 20.85], [-2.73, 7.55, 20.92], [2.72, 3.78, 20.91], [0.23, 1.9, 20.93], [2.92, 5.62, 21.46], [-1.08, 10.95, 21.99], [-1.08, 7.92, 21.99], [1.53, 3.37, 22.67], [-3.91, 7.96, 22.67], [0.26, 5.64, 23.16], [-2.42, 9.44, 23.35], [5.27, 7.58, 23.63], [-0.17, 3.75, 23.63], [2.43, 5.25, 23.63], [0.38, 9.44, 23.99], [-1.64, 11.18, 24.44], [3.75, 6.7, 24.43], [1.72, 11.26, 6.78], [1.72, 7.63, 6.78], [-0.27, 13.22, 7.11], [2.77, 9.44, 7.55], [0.09, 7.49, 7.73], [0.09, 11.39, 7.73], [-2.69, 5.67, 7.28], [-0.3, 1.89, 7.7], [-1.64, 4.05, 8.69], [-1.63, 7.28, 8.69], [0.99, 11.64, 9.4], [-4.45, 7.24, 9.4], [2.5, 9.44, 9.81], [-0.32, 5.67, 10.32], [2.7, 7.56, 10.32], [2.7, 11.33, 10.32], [0.24, 9.44, 10.4], [-2.56, 5.67, 10.81], [-1.13, 3.4, 11.4], [4.32, 7.93, 11.4], [1.62, 10.95, 11.94], [1.62, 7.93, 11.94], [0.17, 13.22, 12.48], [3.02, 9.44, 12.92], [-0.0, 7.55, 12.99], [-0.0, 11.33, 12.99], [-3.02, 5.66, 13.07], [-0.17, 1.89, 13.5], [-1.62, 4.16, 14.04], [-1.62, 7.17, 14.04], [1.1, 11.71, 14.58], [-4.34, 7.17, 14.58], [2.55, 9.44, 15.12], [-0.3, 5.66, 15.55], [2.72, 7.55, 15.63], [2.72, 11.33, 15.63], [0.3, 9.44, 15.7], [-2.55, 5.66, 16.14], [-1.1, 3.4, 16.67], [4.34, 7.93, 16.67], [1.62, 10.95, 17.21], [1.62, 7.93, 17.21], [0.17, 13.22, 17.75], [3.02, 9.44, 18.19], [-0.0, 7.55, 18.26], [-0.0, 11.33, 18.26], [-3.02, 5.66, 18.33], [-0.17, 1.89, 18.77], [-1.6, 4.17, 19.35], [-1.62, 7.19, 19.35], [1.11, 11.71, 19.87], [-4.36, 7.21, 19.91], [2.54, 9.44, 20.5], [-0.28, 5.68, 20.85], [2.73, 7.51, 20.9], [-2.71, 3.82, 20.9], [0.26, 9.43, 20.92], [-2.53, 5.71, 21.46], [-1.11, 3.4, 21.98], [4.34, 7.93, 21.98], [1.66, 11.14, 22.52], [1.66, 7.74, 22.52], [0.26, 13.24, 23.16], [2.62, 9.44, 23.41], [0.08, 7.54, 23.59], [0.08, 11.34, 23.58], [-3.02, 6.08, 23.64], [-0.84, 1.89, 24.22], [-1.7, 4.63, 24.42], [-1.64, 7.7, 24.44], [-3.85, 9.44, 36.42], [3.03, 9.44, 36.42], [4.5, 7.93, 36.07], [2.79, 9.44, 34.13], [4.31, 7.93, 33.95], [0.37, 1.89, 33.72], [4.0, 7.92, 31.77], [0.08, 1.89, 31.53], [-3.85, 7.94, 31.29], [-0.23, 1.89, 29.35], [-4.15, 7.93, 29.11], [2.81, 7.94, 28.91], [-4.39, 7.92, 27.01], [-2.93, 6.4, 26.65], [4.02, 9.45, 26.52], [1.59, 4.91, 36.42], [-2.41, 4.91, 36.42], [-0.94, 3.4, 36.07], [-2.65, 4.91, 34.13], [-1.14, 3.4, 33.95], [0.37, 4.91, 33.72], [-1.44, 3.39, 31.77], [0.08, 4.91, 31.53], [1.6, 3.41, 31.29], [-0.23, 4.91, 29.36], [1.29, 3.41, 29.11], [2.81, 10.95, 28.91], [1.06, 3.42, 27.01], [-2.94, 9.45, 26.63], [-1.47, 4.89, 26.49], [1.59, 7.93, 36.42], [-2.41, 7.93, 36.42], [-0.94, 6.42, 36.07], [-2.65, 7.93, 34.13], [-1.14, 6.42, 33.95], [0.37, 7.93, 33.72], [-1.44, 6.41, 31.77], [0.08, 7.93, 31.53], [1.6, 6.43, 31.29], [-0.23, 7.93, 29.35], [1.29, 6.43, 29.1], [-2.63, 6.42, 28.91], [1.05, 6.44, 27.0], [2.51, 4.94, 26.65], [-1.48, 7.91, 26.53], [1.59, 10.95, 36.42], [-2.41, 10.95, 36.42], [-0.94, 9.44, 36.07], [-2.65, 10.95, 34.13], [-1.14, 9.44, 33.95], [0.37, 10.95, 33.72], [-1.44, 9.44, 31.77], [0.08, 10.95, 31.53], [1.6, 9.45, 31.29], [-0.23, 10.95, 29.35], [1.29, 9.45, 29.1], [-2.63, 9.45, 28.91], [1.04, 9.44, 26.98], [2.53, 7.96, 26.65], [-1.48, 10.98, 26.53], [-3.85, 6.42, 36.42], [3.03, 6.42, 36.42], [-0.94, 12.46, 36.07], [2.79, 6.42, 34.13], [-1.14, 12.46, 33.95], [0.37, 13.97, 33.72], [-1.44, 12.46, 31.77], [0.08, 13.98, 31.53], [1.6, 12.47, 31.29], [-0.23, 13.97, 29.36], [1.29, 12.46, 29.1], [2.81, 4.92, 28.91], [1.05, 12.45, 27.0], [2.53, 10.93, 26.65], [3.98, 6.45, 26.49]], "relaxed_positions_A": [[1.72, 3.71, 6.78], [-3.72, 7.63, 6.78], [-0.27, 5.67, 7.11], [-2.67, 9.44, 7.55], [-5.35, 7.49, 7.73], [0.09, 3.84, 7.73], [2.76, 5.67, 7.28], [-0.3, 9.44, 7.7], [-1.64, 11.6, 8.69], [3.81, 7.28, 8.69], [0.99, 4.09, 9.4], [0.99, 7.24, 9.4], [-2.94, 9.44, 9.81], [-0.32, 13.22, 10.32], [-2.74, 7.56, 10.32], [2.7, 3.78, 10.32], [0.24, 1.89, 10.4], [2.88, 5.67, 10.81], [-1.13, 10.95, 11.4], [-1.12, 7.93, 11.4], [1.62, 3.4, 11.94], [-3.82, 7.93, 11.94], [0.17, 5.66, 12.48], [-2.43, 9.44, 12.92], [0.0, 0.0, 12.99], [0.0, 3.78, 12.99], [2.43, 5.66, 13.07], [-0.17, 9.44, 13.5], [-1.62, 11.71, 14.04], [3.82, 7.17, 14.04], [1.1, 4.16, 14.58], [1.1, 7.17, 14.58], [-2.89, 9.44, 15.12], [-0.3, 13.22, 15.55], [-2.72, 7.55, 15.63], [2.72, 3.78, 15.63], [0.3, 1.89, 15.7], [2.89, 5.66, 16.14], [-1.1, 10.95, 16.67], [-1.1, 7.93, 16.67], [1.62, 3.4, 17.21], [-3.82, 7.93, 17.21], [0.17, 5.66, 17.75], [-2.43, 9.44, 18.19], [0.0, 0.0, 18.26], [0.0, 3.78, 18.26], [2.43, 5.66, 18.33], [-0.17, 9.44, 18.77], [-1.65, 11.68, 19.29], [3.8, 7.17, 19.28], [1.1, 4.14, 19.87], [1.1, 7.18, 19.87], [-2.92, 9.44, 20.45], [-0.27, 13.22, 20.87], [-2.72, 7.57, 20.91], [2.72, 3.76, 20.91], [0.26, 1.89, 20.96], [2.88, 5.62, 21.41], [-1.02, 11.06, 21.87], [-1.02, 7.82, 21.87], [1.6, 3.36, 22.64], [-3.84, 7.97, 22.64], [0.31, 5.64, 23.11], [-2.59, 9.44, 23.78], [5.3, 7.59, 23.55], [-0.14, 3.74, 23.55], [2.46, 5.32, 23.61], [0.2, 9.44, 23.67], [-1.6, 11.27, 24.46], [3.84, 6.71, 24.46], [1.72, 11.26, 6.78], [1.72, 7.63, 6.78], [-0.27, 13.22, 7.11], [2.77, 9.44, 7.55], [0.09, 7.49, 7.73], [0.09, 11.39, 7.73], [-2.69, 5.67, 7.28], [-0.3, 1.89, 7.7], [-1.64, 4.05, 8.69], [-1.63, 7.28, 8.69], [0.99, 11.64, 9.4], [-4.45, 7.24, 9.4], [2.5, 9.44, 9.81], [-0.32, 5.67, 10.32], [2.7, 7.56, 10.32], [2.7, 11.33, 10.32], [0.24, 9.44, 10.4], [-2.56, 5.67, 10.81], [-1.13, 3.4, 11.4], [4.32, 7.93, 11.4], [1.62, 10.95, 11.94], [1.62, 7.93, 11.94], [0.17, 13.22, 12.48], [3.02, 9.44, 12.92], [0.0, 7.55, 12.99], [0.0, 11.33, 12.99], [-3.02, 5.66, 13.07], [-0.17, 1.89, 13.5], [-1.62, 4.16, 14.04], [-1.62, 7.17, 14.04], [1.1, 11.71, 14.58], [-4.34, 7.17, 14.58], [2.55, 9.44, 15.12], [-0.3, 5.66, 15.55], [2.72, 7.55, 15.63], [2.72, 11.33, 15.63], [0.3, 9.44, 15.7], [-2.55, 5.66, 16.14], [-1.1, 3.4, 16.67], [4.34, 7.93, 16.67], [1.62, 10.95, 17.21], [1.62, 7.93, 17.21], [0.17, 13.22, 17.75], [3.02, 9.44, 18.19], [0.0, 7.55, 18.26], [0.0, 11.33, 18.26], [-3.02, 5.66, 18.33], [-0.17, 1.89, 18.77], [-1.64, 4.16, 19.28], [-1.65, 7.2, 19.29], [1.1, 11.7, 19.87], [-4.35, 7.19, 19.87], [2.56, 9.44, 20.47], [-0.27, 5.66, 20.87], [2.75, 7.53, 20.92], [-2.69, 3.8, 20.92], [0.3, 9.44, 20.98], [-2.56, 5.71, 21.41], [-0.99, 3.53, 21.83], [4.45, 7.8, 21.83], [1.78, 11.12, 22.6], [1.78, 7.76, 22.6], [0.31, 13.25, 23.11], [2.49, 9.44, 23.87], [0.06, 7.53, 23.48], [0.06, 11.35, 23.48], [-2.98, 6.01, 23.61], [-0.73, 1.89, 23.97], [-1.61, 4.62, 24.46], [-1.6, 7.61, 24.46], [-3.66, 9.43, 36.49], [3.23, 9.43, 36.49], [4.7, 7.92, 36.14], [2.98, 9.43, 34.2], [4.5, 7.92, 34.02], [0.57, 1.88, 33.79], [4.19, 7.92, 31.84], [0.27, 1.88, 31.6], [-3.65, 7.93, 31.36], [-0.01, 1.89, 29.43], [-3.94, 7.93, 29.21], [3.01, 7.92, 28.99], [-4.19, 7.92, 27.07], [-2.75, 6.39, 26.71], [4.22, 9.44, 26.73], [1.78, 4.9, 36.49], [-2.21, 4.9, 36.49], [-0.74, 3.39, 36.14], [-2.46, 4.9, 34.2], [-0.94, 3.39, 34.02], [0.57, 4.9, 33.79], [-1.25, 3.38, 31.84], [0.27, 4.9, 31.6], [1.79, 3.4, 31.36], [-0.03, 4.9, 29.43], [1.5, 3.4, 29.21], [3.01, 10.96, 28.99], [1.25, 3.41, 27.07], [-2.74, 9.44, 26.65], [-1.26, 4.88, 26.52], [1.78, 7.92, 36.49], [-2.21, 7.92, 36.49], [-0.74, 6.41, 36.14], [-2.46, 7.92, 34.2], [-0.94, 6.41, 34.02], [0.57, 7.92, 33.79], [-1.25, 6.41, 31.84], [0.27, 7.93, 31.6], [1.79, 6.42, 31.36], [-0.03, 7.93, 29.43], [1.5, 6.42, 29.21], [-2.42, 6.42, 28.98], [1.23, 6.43, 27.08], [2.69, 4.94, 26.71], [-1.26, 7.91, 26.59], [1.78, 10.94, 36.49], [-2.21, 10.94, 36.49], [-0.74, 9.43, 36.14], [-2.46, 10.94, 34.2], [-0.94, 9.43, 34.02], [0.57, 10.94, 33.79], [-1.25, 9.43, 31.84], [0.27, 10.95, 31.6], [1.79, 9.44, 31.36], [-0.03, 10.95, 29.43], [1.5, 9.44, 29.21], [-2.42, 9.44, 28.96], [1.22, 9.44, 27.08], [2.69, 7.95, 26.71], [-1.26, 10.98, 26.59], [-3.66, 6.41, 36.49], [3.23, 6.41, 36.49], [-0.74, 12.45, 36.14], [2.98, 6.41, 34.2], [-0.94, 12.45, 34.02], [0.57, 13.97, 33.79], [-1.25, 12.45, 31.84], [0.27, 13.97, 31.6], [1.79, 12.47, 31.36], [-0.03, 13.97, 29.43], [1.5, 12.46, 29.21], [3.02, 4.91, 28.98], [1.23, 12.46, 27.08], [2.69, 10.93, 26.71], [4.19, 6.45, 26.52]], "largest_force_eV_per_A": 0.054}, "run_times": ["structure search with the learned potential PET-MAD and D3 (215 atoms): 441 s on 16 vCPUs (AMD EPYC).", "r²SCAN+rVV10 potentials and edges of a bulk crystal in our DFT code (20 atoms): 5 s on 16 vCPUs (AMD EPYC).", "HSE06 band edges of a bulk crystal in our DFT code (20 atoms): 13 s on 16 vCPUs (AMD EPYC).", "r²SCAN+rVV10 relaxation of a slab in our DFT code, 3 runs (75 to 215 atoms): 119 to 784 s each on 16 vCPUs (AMD EPYC, Intel Xeon).", "r²SCAN+rVV10 single point of a slab in our DFT code (215 atoms): 171 s on 60 vCPUs (AMD EPYC).", "r²SCAN+rVV10 single point of a slab in our DFT code, 2 runs (75 to 140 atoms): 63 to 141 s each on 16 vCPUs (Intel Xeon)."]}